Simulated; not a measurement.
{"subject": "Diffusion of the Ni interstitial along the coincidence interface of Pnma NiSi(010) with two sheets of graphene", "series": ["Interstitials diffusing along the coincidence interface of Pnma NiSi(010) with two sheets of graphene, in which the moving element changes", "Diffusion of the Ni interstitial along interfaces of NiSi (MnP type), in which the liner or cap changes"], "method": "Plane-wave PAW r²SCAN+rVV10, at a cutoff of 480 eV, with no spin–orbit coupling, zero-point energy, tunnelling or entropy. The periodic cell has 214 sites and one defect, 7.5 Å from its images. Its size is fixed, as are the atoms at its second interface, 15.1 Å away through the NiSi and 6.9 Å on the other side. The sheets were kept from sliding as a whole. The perfect crystal's cell has 96 sites, and meshes that are about as dense. A learned potential proposed the defect's forms and the hops between them, some of several atoms at once, from 4.5 Å into the NiSi, where heights are negative, to 1.0 Å beyond the interface. An optimiser of ours then relaxed on r²SCAN+rVV10's forces the forms that might be lowest, and the forms and saddles of the lowest routes, aiming at 0.03 eV/Å, on 3 k-points and with a Gaussian smearing of 0.25 eV. Those runs had no spin. For some lesser hop it found only a path that stays under the route's top, and no saddle. Hops in which atoms pass from site to site in a ring round the cell, or that take an antisite about half its width from the rest of the defect, were left out. Each relaxed hop was traced from end to end, in steps that move no atom by more than about 1 Å, so a short one may have no points but its ends and its top. No frequencies were calculated. Each energy is a single point on 24 k-points, with a search for lower electronic states, extrapolated from a smearing of 0.15 eV. There the program solves a few k-points and interpolates to the rest, and the search's trials take a coarser mesh. The other methods are such single points on r²SCAN+rVV10's deciding structures, on 24 k-points, scaled to their own volume of NiSi: rev-vdW-DF2 (390 eV, lengths × 1.009) and RPBE+D4 (390 eV, lengths × 0.9953). Lengths, charges and moments are r²SCAN+rVV10's. A route is a chain of hops that carries the defect on without end, at least partly along the named direction, and its migration barrier is its highest point over that defect's lowest form. Forms with Ni on the other element's site, beside an extra atom of that, were sought too, and a barrier counts from one if it's lowest. Hops to them weren't sought systematically, though any that turned up count, and that atom wasn't followed away. The clean interface has the crystal's composition, and a strongly bound defect may mean that a real one doesn't. Each migration barrier counts from the lowest state in its own cell, so where the interface binds the mover it can have a higher one than the crystal and still carry more.", "known_errors": "In random cases without a gap, a second search, twice as hard and on another potential, changed the easiest direction's value by 0.03 eV on average (2% of the mean value), and by over 0.1 eV in 4 of 32, and the other direction's by 0.02 eV on average (1% of the mean value), and by over 0.1 eV in 3 of 32. In tests, mostly of metals' grain boundaries, a new search in a cell of about twice the area changed the easiest direction's value by 0.15 eV on average (8% of the mean value), and by over 0.1 eV in 7 of 12, and the other direction's by 0.13 eV on average (6% of the mean value), and by over 0.1 eV in 3 of 11. One ordered boundary or interface at 0 K isn't a real one, which is more disordered and has many routes.", "lab_check": "This sort missed its lab check, of activation energies along wires' interfaces. Differences between liners or caps were off by 0.39 eV, or 128% of their measured size. Real liners and caps are often amorphous, and ours are crystals.", "clean_interface": {"method": "r²SCAN+rVV10", "surface_cells_of_wire_and_partner": [4, 21], "angle_between_their_shortest_lattice_vectors_deg": 12.6, "wire_strain_percent": 0, "partner_principal_strains_percent": [2.4, 1.0], "wire_thickness_A": 15.1, "partner_thickness_A": 6.9, "wire_atoms_in_a_full_layer": 16, "wire_atoms_added_at_the_interface": 2, "wires_outer_layers": [{"atoms": 18, "spacing_from_the_partners_first_layer_A": 3.51}], "pairs_across_the_interface": {"Ni-C": {"shortest_A": 3.1}, "Si-C": {"shortest_A": 3.19}}, "work_of_separation_J_m2": 0.41, "parted_face": "The faces keep the interface's own arrangement or number of atoms, so they aren't both perfect.", "work_of_adhesion_against_a_perfect_face_J_m2": 0.42, "work_of_parting_one_layer_within_the_wire_J_m2": 3.27, "found_by": "learned potentials' searches over translations and the number of the wire's formula units, with the lowest forms relaxed in r²SCAN+rVV10. The orientation and termination were chosen, and the interface was kept sharp."}, "doubts": ["Some of these results are doubtful; see the notes after them."], "in_the_perfect_crystal": [{"defect": "the Ni interstitial", "searched": {"PET-MAD": {"starts": 150, "forms": 7, "paths": 438}, "r²SCAN+rVV10": {"forms": 7, "paths": 7, "further_tops_looked_at": 7}}, "forms": [{"form": "A", "atoms_between_sites": ["Ni"], "Ni_atom_farthest_off_a_site": {"neighbours_A": {"Si": [2.12, 2.13, 2.13, 2.13], "Ni": [2.31, 2.4, 2.4, 2.45, 2.45, 2.47]}, "next_atom_beyond_those_A": 3.19, "Voronoi_volume_A3": 9.0, "from_the_nearest_Ni_site_A": 2.16, "Bader_charge_e": -1.23}, "host_atoms_well_off_their_sites": 1, "over_the_lowest_form_eV": {"r²SCAN+rVV10": 0.0}}, {"form": "B", "atoms_between_sites": ["Ni", "Ni"], "Ni_atom_farthest_off_a_site": {"neighbours_A": {"Si": [2.14, 2.15, 2.15, 2.22], "Ni": [2.38, 2.44, 2.46, 2.54, 2.57, 2.64]}, "next_atom_beyond_those_A": 3.16, "Voronoi_volume_A3": 10.2, "from_the_nearest_Ni_site_A": 2.12, "Bader_charge_e": -0.88}, "host_atoms_well_off_their_sites": 2, "over_the_lowest_form_eV": {"r²SCAN+rVV10": 1.56}}, {"form": "C", "atoms_between_sites": ["Ni", "Ni", "Si"], "Ni_atom_farthest_off_a_site": {"neighbours_A": {"Si": [2.11, 2.17, 2.2, 2.26], "Ni": [2.39, 2.39, 2.5, 2.52, 2.67, 2.69]}, "next_atom_beyond_those_A": 3.31, "Voronoi_volume_A3": 10.8, "from_the_nearest_Ni_site_A": 2.04, "Bader_charge_e": -0.79}, "host_atoms_well_off_their_sites": 3, "over_the_lowest_form_eV": {"r²SCAN+rVV10": 1.67}}, {"form": "D", "atoms_between_sites": ["Ni", "Ni", "Si"], "Ni_atom_farthest_off_a_site": {"neighbours_A": {"Si": [2.15, 2.18, 2.21, 2.28], "Ni": [2.31, 2.39, 2.54, 2.56, 2.61, 2.64]}, "next_atom_beyond_those_A": 3.03, "Voronoi_volume_A3": 10.8, "from_the_nearest_Ni_site_A": 2.06, "Bader_charge_e": -0.65}, "host_atoms_well_off_their_sites": 3, "over_the_lowest_form_eV": {"r²SCAN+rVV10": 1.72}}, {"form": "E", "antisites": ["Ni on Si"], "atoms_between_sites": ["Si"], "Ni_atom_farthest_off_a_site": {"neighbours_A": {"Si": [2.06, 2.3, 2.3], "Ni": [2.27, 2.33, 2.56, 2.57, 2.67, 2.67]}, "next_atom_beyond_those_A": 3.06, "Voronoi_volume_A3": 11.4, "from_the_nearest_Ni_site_A": 1.98, "Bader_charge_e": -0.54}, "host_atoms_well_off_their_sites": 2, "over_the_lowest_form_eV": {"r²SCAN+rVV10": 2.0}}, {"form": "F", "atoms_between_sites": ["Ni", "Ni"], "Ni_atom_farthest_off_a_site": {"neighbours_A": {"Si": [2.14, 2.14, 2.2, 2.22], "Ni": [2.33, 2.41, 2.45, 2.49, 2.63]}, "next_atom_beyond_those_A": 2.85, "Voronoi_volume_A3": 10.6, "from_the_nearest_Ni_site_A": 2.16, "Bader_charge_e": -0.78}, "host_atoms_well_off_their_sites": 2, "over_the_lowest_form_eV": {"r²SCAN+rVV10": 2.1}}], "main_hops": [{"hop": 1, "between_forms": ["A", "E"], "atoms_that_move_A": [["Ni", 1.8], ["Si", 1.57]], "Ni_at_the_top": {"neighbours_A": {"Si": [2.07, 2.2, 2.55, 2.65], "Ni": [2.25, 2.28, 2.48, 2.49]}, "next_atom_beyond_those_A": 2.93, "Voronoi_volume_A3": 11.4, "Bader_charge_e": -0.57}, "top_over_its_two_ends_eV": {"r²SCAN+rVV10": [2.08, 0.08]}, "top_over_the_lowest_form_eV": {"r²SCAN+rVV10": 2.08}}], "lowest_route_in_any_direction": {"hops_in_a_repeat": 2, "repeat_A": 3.34, "highest_hop": 1, "migration_barrier_eV": {"r²SCAN+rVV10": 2.08, "rev-vdW-DF2": 1.99, "RPBE+D4": 1.93}}}], "at_the_interface": [{"defect": "the Ni interstitial", "searched": {"PET-MAD": {"starts": 387, "forms": 111, "paths": 626}, "r²SCAN+rVV10": {"forms": 30, "paths": 17, "further_tops_looked_at": 22}}, "forms": [{"form": "A", "atoms_between_sites": ["Ni", "Ni", "Ni", "Si", "Si"], "Ni_atom_farthest_off_a_site": {"height_A": -1.36, "neighbours_A": {"Si": [2.14, 2.16, 2.34], "Ni": [2.34, 2.59, 2.6, 2.65]}, "next_atom_beyond_those_A": 3.08, "Voronoi_volume_A3": 15.0, "from_the_nearest_Ni_site_A": 2.25, "Bader_charge_e": -0.44}, "host_atoms_well_off_their_sites": 5, "over_the_lowest_form_eV": {"r²SCAN+rVV10": 0.0}}, {"form": "B", "atoms_between_sites": ["Ni", "Ni", "Ni", "Ni", "Si", "Si", "Si", "Si"], "Ni_atom_farthest_off_a_site": {"height_A": -1.51, "neighbours_A": {"Si": [2.22, 2.23, 2.24, 2.25, 2.4], "Ni": [2.51, 2.52, 2.7]}, "next_atom_beyond_those_A": 3.4, "Voronoi_volume_A3": 13.3, "from_the_nearest_Ni_site_A": 2.02, "Bader_charge_e": -0.56}, "host_atoms_well_off_their_sites": 5, "over_the_lowest_form_eV": {"r²SCAN+rVV10": 0.02}}, {"form": "C", "atoms_between_sites": ["Ni"], "Ni_atom_farthest_off_a_site": {"height_A": -1.42, "neighbours_A": {"Si": [2.15, 2.17, 2.28], "Ni": [2.39, 2.56, 2.62, 2.69]}, "next_atom_beyond_those_A": 2.83, "Voronoi_volume_A3": 14.7, "from_the_nearest_Ni_site_A": 2.3, "Bader_charge_e": -0.44}, "host_atoms_well_off_their_sites": 1, "over_the_lowest_form_eV": {"r²SCAN+rVV10": 0.3}}, {"form": "D", "antisites": ["Ni on Si", "Si on Ni"], "atoms_between_sites": ["Ni"], "Ni_atom_farthest_off_a_site": {"height_A": -1.47, "neighbours_A": {"Si": [2.19, 2.29, 2.56], "Ni": [2.44, 2.47, 2.65, 2.7]}, "next_atom_beyond_those_A": 3.31, "Voronoi_volume_A3": 16.0, "from_the_nearest_Ni_site_A": 2.17, "Bader_charge_e": -0.17}, "host_atoms_well_off_their_sites": 3, "over_the_lowest_form_eV": {"r²SCAN+rVV10": 0.37}}, {"form": "E", "atoms_between_sites": ["Ni", "Ni"], "Ni_atom_farthest_off_a_site": {"height_A": -1.36, "neighbours_A": {"Si": [2.13, 2.17, 2.35], "Ni": [2.36, 2.58, 2.63, 2.64, 2.77]}, "next_atom_beyond_those_A": 3.15, "Voronoi_volume_A3": 14.5, "from_the_nearest_Ni_site_A": 2.28, "Bader_charge_e": -0.44}, "host_atoms_well_off_their_sites": 2, "over_the_lowest_form_eV": {"r²SCAN+rVV10": 0.51}}, {"form": "F", "antisites": ["Si on Ni"], "atoms_between_sites": ["Ni", "Ni"], "Ni_atom_farthest_off_a_site": {"height_A": -1.46, "neighbours_A": {"Si": [2.19, 2.24, 2.26, 2.29], "Ni": [2.42, 2.5, 2.59]}, "next_atom_beyond_those_A": 3.29, "Voronoi_volume_A3": 14.3, "from_the_nearest_Ni_site_A": 2.22, "Bader_charge_e": -0.47}, "host_atoms_well_off_their_sites": 3, "over_the_lowest_form_eV": {"r²SCAN+rVV10": 0.53}}, {"form": "G", "atoms_between_sites": ["Ni"], "Ni_atom_farthest_off_a_site": {"height_A": -0.16, "neighbours_A": {"C": [2.07, 2.26, 2.3], "Si": [2.2, 2.22]}, "next_atom_beyond_those_A": 2.58, "Voronoi_volume_A3": 14.3, "from_the_nearest_Ni_site_A": 2.66, "Bader_charge_e": -0.18}, "host_atoms_well_off_their_sites": 1, "over_the_lowest_form_eV": {"r²SCAN+rVV10": 0.58}}, {"form": "H", "antisites": ["Si on Ni"], "atoms_between_sites": ["Ni", "Ni", "Si"], "Ni_atom_farthest_off_a_site": {"height_A": -1.46, "neighbours_A": {"Si": [2.23, 2.27, 2.29, 2.54], "Ni": [2.48, 2.48, 2.64, 2.73]}, "next_atom_beyond_those_A": 3.22, "Voronoi_volume_A3": 14.7, "from_the_nearest_Ni_site_A": 2.4, "Bader_charge_e": -0.27}, "host_atoms_well_off_their_sites": 4, "over_the_lowest_form_eV": {"r²SCAN+rVV10": 0.59}}, {"form": "I", "antisites": ["Si on Ni"], "atoms_between_sites": ["Ni", "Ni", "Ni"], "Ni_atom_farthest_off_a_site": {"height_A": -0.42, "neighbours_A": {"C": [2.18, 2.45, 2.54], "Si": [2.24, 2.24, 2.28], "Ni": [2.54]}, "next_atom_beyond_those_A": 2.95, "Voronoi_volume_A3": 13.8, "from_the_nearest_Ni_site_A": 2.15, "Bader_charge_e": -0.19}, "host_atoms_well_off_their_sites": 4, "over_the_lowest_form_eV": {"r²SCAN+rVV10": 0.77}}], "main_hops": [{"hop": 1, "between_forms": ["E", "H"], "atoms_that_move_A": [["Si", 1.77], ["Si", 1.54]], "Si_at_the_top": {"height_A": -1.49, "neighbours_A": {"Ni": [2.13, 2.18, 2.4], "Si": [2.49]}, "next_atom_beyond_those_A": 2.86, "Voronoi_volume_A3": 16.1, "Bader_charge_e": 0.55}, "top_over_its_two_ends_eV": {"r²SCAN+rVV10": [0.46, 0.37]}, "top_over_the_lowest_form_eV": {"r²SCAN+rVV10": 0.96}}, {"hop": 2, "between_forms": ["D", "I"], "atoms_that_move_A": [["Ni", 2.09], ["Ni", 1.22]], "Ni_at_the_top": {"height_A": -1.51, "neighbours_A": {"Si": [2.31, 2.34, 2.47, 2.64], "Ni": [2.46, 2.5]}, "next_atom_beyond_those_A": 3.03, "Voronoi_volume_A3": 16.5, "Bader_charge_e": -0.1}, "top_over_its_two_ends_eV": {"r²SCAN+rVV10": [0.62, 0.22]}, "top_over_the_lowest_form_eV": {"r²SCAN+rVV10": 0.99}}, {"hop": 3, "between_forms": ["C", "G"], "atoms_that_move_A": [["Ni", 1.88]], "Ni_at_the_top": {"height_A": -0.41, "neighbours_A": {"Si": [2.17, 2.47, 2.7], "C": [2.5, 2.52, 2.59, 2.6, 2.67, 2.69], "Ni": [2.51]}, "next_atom_beyond_those_A": 3.27, "Voronoi_volume_A3": 14.4, "Bader_charge_e": -0.11}, "top_over_its_two_ends_eV": {"r²SCAN+rVV10": [0.71, 0.43]}, "top_over_the_lowest_form_eV": {"r²SCAN+rVV10": 1.01}}, {"hop": 4, "between_forms": ["I", "F"], "atoms_that_move_A": [["Ni", 1.67]], "Ni_at_the_top": {"height_A": -2.05, "neighbours_A": {"Si": [2.22, 2.22, 2.31, 2.38, 2.74], "Ni": [2.53, 2.69, 2.84]}, "next_atom_beyond_those_A": 3.25, "Voronoi_volume_A3": 15.1, "Bader_charge_e": -0.4}, "top_over_its_two_ends_eV": {"r²SCAN+rVV10": [0.26, 0.5]}, "top_over_the_lowest_form_eV": {"r²SCAN+rVV10": 1.03}}], "lowest_route_along_[100]": {"hops_in_a_repeat": 17, "repeat_A": {"[100]": 15.29, "[00-1]": 5.56}, "highest_hop": 4, "migration_barrier_eV": {"r²SCAN+rVV10": 1.03, "rev-vdW-DF2": 0.88, "RPBE+D4": 0.76}}, "lowest_route_along_[00-1]": {"hops_in_a_repeat": 17, "repeat_A": {"[100]": 15.29, "[00-1]": 5.56}, "highest_hop": 4, "migration_barrier_eV": {"r²SCAN+rVV10": 1.03, "rev-vdW-DF2": 0.88, "RPBE+D4": 0.76}}}], "result": {"in the perfect crystal": {"migration_barrier_eV": {"r²SCAN+rVV10": 2.08, "rev-vdW-DF2": 1.99, "RPBE+D4": 1.93}}, "along [100]": {"migration_barrier_eV": {"r²SCAN+rVV10": 1.03, "rev-vdW-DF2": 0.88, "RPBE+D4": 0.76}}, "along [00-1]": {"migration_barrier_eV": {"r²SCAN+rVV10": 1.03, "rev-vdW-DF2": 0.88, "RPBE+D4": 0.76}}, "segregation_energy_eV_negative_if_bound": {"r²SCAN+rVV10": -1.29, "rev-vdW-DF2": -1.15, "RPBE+D4": -1.44}, "easiest_top_over_the_lowest_state_in_the_perfect_crystal_eV": {"r²SCAN+rVV10": -0.26, "rev-vdW-DF2": -0.28, "RPBE+D4": -0.68}, "easiest_direction_less_the_perfect_crystal_eV": {"r²SCAN+rVV10": -1.04, "rev-vdW-DF2": -1.11, "RPBE+D4": -1.18}, "agreement": "The methods agree on the sign. In r²SCAN+rVV10, rev-vdW-DF2 and RPBE+D4 the migration barrier is lower along the interface. They span 0.14 eV, or 12% of the largest.", "with_the_segregation_energy_counted": {"about": "That difference plus the segregation energy is the change in the activation energy of the flux that this defect carries, while it's dilute and in equilibrium with the perfect crystal. A strongly bound one soon fills its sites, and then gains less. Another defect may carry more.", "easiest_direction_less_the_perfect_crystal_eV": {"r²SCAN+rVV10": -2.33, "rev-vdW-DF2": -2.27, "RPBE+D4": -2.62}, "agreement": "The methods agree on the sign. In r²SCAN+rVV10, rev-vdW-DF2 and RPBE+D4 that flux has a lower activation energy along the interface. They span 0.35 eV, or 13% of the largest."}, "log10_rates": {"about": "The common logarithm of (kT/h) exp(−E/kT), per second, with that migration barrier as E. The prefactor is assumed, and entropies and correlation are left out, so it may be off by a few powers of ten. It's for a defect that is already there.", "at_100_C": {"easiest direction": {"r²SCAN+rVV10": -1.0, "rev-vdW-DF2": 1.0, "RPBE+D4": 2.6, "spread": 3.6}, "perfect crystal": {"r²SCAN+rVV10": -15.2, "rev-vdW-DF2": -14.0, "RPBE+D4": -13.2, "spread": 2.0}}, "at_400_C": {"easiest direction": {"r²SCAN+rVV10": 5.4, "rev-vdW-DF2": 6.6, "RPBE+D4": 7.5, "spread": 2.1}, "perfect crystal": {"r²SCAN+rVV10": -2.4, "rev-vdW-DF2": -1.8, "RPBE+D4": -1.3, "spread": 1.1}}}}, "structures": {"of": "the Ni interstitial, at the interface, relaxed in r²SCAN+rVV10", "cell_A": [[5.0979, 5.5565, 0.0], [-10.1958, 11.1131, 0.0], [0.3987, -1.5391, 21.9629]], "interface_at_z_A": 10.98, "symbols": "Si Si Si Si Si Si Si Si C C C C C C C C C C C C C C C C C C C C C C C C C C C C C C C C C C C C C C C C C C Ni Ni Ni Ni Ni Ni Ni Ni Si Si Si Si Si Si Si Si Si Si Si Si Si Si Si Si Si Si Si Si Si Si Si Si Si Si Si Si Si Si Si Si Si Si Si Si Si Si Si Si Si Si Si Si Si Si Si Si Si Si Si Si Si Si Si Si C C C C C C C C C C C C C C C C C C C C C C C C C C C C C C C C C C C C C C C C C C Si Ni Ni Ni Ni Ni Ni Ni Ni Ni Ni Ni Ni Ni Ni Ni Ni Ni Ni Ni Ni Ni Ni Ni Ni Ni Ni Ni Ni Ni Ni Ni Ni Ni Ni Ni Ni Ni Ni Ni Ni Ni Ni Ni Ni Ni Ni Ni Ni Ni Ni Ni Ni Ni Ni Ni Ni Ni Ni", "lowest_form_A": [[-0.2, 5.09, 19.54], [2.36, 3.11, 19.54], [-5.3, 5.1, 19.55], [-2.74, 3.09, 19.54], [-5.31, 10.66, 19.54], [-2.75, 8.65, 19.55], [-0.19, -0.46, 19.53], [-7.85, 8.66, 19.53], [-3.02, 2.6, 16.07], [1.75, 6.74, 16.07], [2.8, 5.77, 16.07], [2.48, 4.36, 16.07], [3.53, 3.39, 16.07], [-6.99, 13.09, 16.07], [-1.08, 11.06, 16.11], [-1.4, 9.65, 16.11], [-0.35, 8.68, 16.1], [-0.68, 7.27, 16.09], [0.38, 6.3, 16.08], [0.05, 4.89, 16.07], [1.11, 3.92, 16.07], [0.78, 2.51, 16.07], [1.83, 1.54, 16.07], [-8.69, 11.24, 16.07], [-4.24, 13.97, 16.08], [-4.56, 12.56, 16.1], [-3.51, 11.59, 16.11], [-3.83, 10.18, 16.11], [-2.78, 9.21, 16.11], [-3.1, 7.8, 16.1], [-2.05, 6.83, 16.1], [-2.38, 5.42, 16.09], [-1.32, 4.45, 16.08], [-1.65, 3.04, 16.07], [-0.59, 2.06, 16.07], [-0.92, 0.66, 16.06], [0.14, -0.32, 16.07], [-5.29, 14.94, 16.07], [-5.94, 12.12, 16.08], [-6.26, 10.71, 16.09], [-5.21, 9.74, 16.11], [-5.53, 8.33, 16.11], [-4.48, 7.36, 16.11], [-4.8, 5.95, 16.1], [-3.75, 4.98, 16.09], [1.02, 9.12, 16.08], [-7.63, 10.27, 16.08], [-7.96, 8.86, 16.09], [-6.9, 7.89, 16.1], [-2.13, 12.03, 16.11], [0.62, 7.2, 19.62], [3.17, 6.53, 19.61], [-4.48, 7.21, 19.62], [-1.93, 6.53, 19.61], [-4.48, 12.77, 19.61], [-1.94, 12.1, 19.61], [0.63, 1.66, 19.6], [-7.03, 12.1, 19.61], [-0.93, 7.79, 21.14], [1.62, 5.94, 21.15], [-6.04, 7.8, 21.15], [-3.48, 5.94, 21.14], [-6.04, 13.36, 21.15], [-3.49, 11.51, 21.14], [-0.93, 2.23, 21.14], [1.61, 0.4, 21.14], [-0.61, 6.55, 0.85], [1.92, 4.71, 0.85], [-5.72, 6.56, 0.83], [-3.16, 4.69, 0.84], [-5.73, 12.13, 0.83], [-3.17, 10.25, 0.83], [-0.62, 1.01, 0.85], [-8.28, 10.26, 0.84], [-1.34, 9.34, 2.51], [1.2, 7.48, 2.53], [-6.46, 9.35, 2.5], [-3.89, 7.46, 2.49], [-6.48, 14.9, 2.52], [-3.91, 13.02, 2.5], [-1.34, 3.77, 2.53], [1.18, 1.93, 2.53], [-0.61, 6.56, 4.2], [1.94, 4.69, 4.22], [-5.7, 6.57, 4.14], [-3.15, 4.69, 4.18], [-5.73, 12.12, 4.14], [-3.17, 10.24, 4.13], [-0.64, 1.0, 4.19], [-8.29, 10.26, 4.17], [-1.4, 9.37, 5.83], [1.25, 7.47, 5.86], [-6.42, 9.34, 5.78], [-3.87, 7.5, 5.83], [3.79, 3.66, 5.94], [-3.97, 13.03, 5.8], [-1.35, 3.73, 5.92], [1.21, 1.9, 5.9], [-0.64, 6.65, 7.43], [1.9, 4.58, 7.5], [-5.76, 6.59, 7.36], [-3.17, 4.71, 7.5], [-5.55, 11.95, 7.71], [-3.27, 10.44, 7.45], [-0.65, 0.91, 7.62], [-8.33, 10.2, 7.29], [-1.75, 11.08, 9.9], [1.02, 7.45, 9.21], [-5.53, 9.93, 9.41], [-3.87, 7.4, 9.15], [3.79, 3.82, 9.22], [-2.95, 14.52, 9.38], [-1.36, 3.89, 9.18], [-9.0, 12.7, 9.14], [2.08, 8.06, 12.71], [0.71, 7.61, 12.73], [2.81, 5.68, 12.7], [1.44, 5.23, 12.69], [3.54, 3.29, 12.72], [2.17, 2.85, 12.7], [-1.07, 10.97, 12.82], [-2.45, 10.52, 12.83], [-0.34, 8.59, 12.77], [-1.72, 8.14, 12.79], [0.38, 6.2, 12.71], [-0.99, 5.76, 12.72], [1.11, 3.82, 12.68], [-0.26, 3.38, 12.69], [1.84, 1.44, 12.72], [0.47, 1.0, 12.71], [-4.23, 13.88, 12.77], [-5.6, 13.44, 12.74], [-3.5, 11.5, 12.83], [-4.88, 11.06, 12.81], [-2.77, 9.11, 12.82], [-4.15, 8.67, 12.83], [-2.04, 6.73, 12.75], [-3.42, 6.29, 12.77], [-1.32, 4.35, 12.71], [-2.69, 3.91, 12.72], [-0.59, 1.97, 12.69], [-1.96, 1.53, 12.69], [0.14, -0.41, 12.72], [3.86, 4.7, 12.71], [-5.93, 12.03, 12.76], [-7.3, 11.58, 12.74], [-5.2, 9.64, 12.82], [-6.57, 9.2, 12.81], [-4.47, 7.26, 12.81], [-5.84, 6.82, 12.83], [-3.74, 4.88, 12.76], [-0.02, 9.99, 12.79], [-7.63, 10.17, 12.77], [-9.0, 9.73, 12.75], [-6.9, 7.79, 12.82], [-3.18, 12.91, 12.81], [-0.94, 8.88, 9.4], [-1.82, 4.42, 21.16], [0.73, 3.76, 21.15], [-1.83, 9.98, 21.15], [-4.37, 3.76, 21.15], [-6.93, 9.98, 21.15], [-4.38, 9.32, 21.15], [3.28, 4.42, 21.16], [-9.47, 9.33, 21.16], [0.26, 8.74, 0.88], [-2.3, 2.51, 0.88], [-4.85, 8.75, 0.86], [-2.29, 8.06, 0.86], [-4.86, 14.32, 0.88], [-7.4, 8.06, 0.86], [0.25, 3.2, 0.88], [-7.41, 13.63, 0.87], [-2.2, 5.96, 2.52], [0.34, 5.29, 2.54], [-2.21, 11.53, 2.5], [-4.75, 5.28, 2.51], [-7.33, 11.53, 2.5], [-4.77, 10.85, 2.49], [2.88, 5.97, 2.53], [-9.88, 10.85, 2.52], [0.25, 8.74, 4.2], [-2.3, 2.51, 4.2], [-4.85, 8.75, 4.12], [-2.3, 8.06, 4.15], [-4.88, 14.31, 4.14], [-7.41, 8.07, 4.14], [0.24, 3.18, 4.21], [-7.42, 13.62, 4.19], [-2.21, 5.97, 5.82], [0.34, 5.27, 5.85], [-2.23, 11.54, 5.75], [-4.76, 5.29, 5.79], [-7.3, 11.54, 5.8], [-4.79, 10.84, 5.78], [2.88, 5.91, 5.91], [-9.92, 10.83, 5.81], [0.24, 8.81, 7.38], [-2.34, 2.51, 7.66], [-4.84, 8.75, 7.44], [-2.3, 8.19, 7.56], [-4.82, 14.11, 7.66], [-7.46, 8.06, 7.29], [0.21, 3.09, 7.56], [2.87, 2.36, 7.61], [-2.15, 6.01, 9.0], [0.28, 5.36, 8.97], [-6.13, 7.61, 9.41], [-4.8, 5.36, 8.99], [-7.29, 11.23, 8.99], [-3.32, 9.56, 9.49], [2.77, 5.9, 9.06], [0.48, -0.51, 9.12], [1.68, 3.61, 9.62], [-3.5, 12.15, 9.0]], "top_of_the_easiest_route_A": [[-0.2, 5.09, 19.54], [2.36, 3.11, 19.54], [-5.3, 5.1, 19.55], [-2.74, 3.09, 19.54], [-5.31, 10.66, 19.54], [-2.75, 8.65, 19.55], [-0.19, -0.46, 19.53], [-7.85, 8.66, 19.53], [-3.02, 2.6, 16.07], [1.75, 6.74, 16.07], [2.8, 5.77, 16.07], [2.48, 4.36, 16.07], [3.53, 3.39, 16.07], [-6.99, 13.09, 16.07], [-1.08, 11.06, 16.11], [-1.4, 9.65, 16.11], [-0.35, 8.68, 16.1], [-0.68, 7.27, 16.09], [0.38, 6.3, 16.08], [0.05, 4.89, 16.07], [1.11, 3.92, 16.07], [0.78, 2.51, 16.07], [1.83, 1.54, 16.07], [-8.69, 11.24, 16.07], [-4.24, 13.97, 16.08], [-4.56, 12.56, 16.1], [-3.51, 11.59, 16.11], [-3.83, 10.18, 16.11], [-2.78, 9.21, 16.11], [-3.1, 7.8, 16.1], [-2.05, 6.83, 16.1], [-2.38, 5.42, 16.09], [-1.32, 4.45, 16.08], [-1.65, 3.04, 16.07], [-0.59, 2.06, 16.07], [-0.92, 0.66, 16.06], [0.14, -0.32, 16.07], [-5.29, 14.94, 16.07], [-5.94, 12.12, 16.08], [-6.26, 10.71, 16.09], [-5.21, 9.74, 16.11], [-5.53, 8.33, 16.11], [-4.48, 7.36, 16.11], [-4.8, 5.95, 16.1], [-3.75, 4.98, 16.09], [1.02, 9.12, 16.08], [-7.63, 10.27, 16.08], [-7.96, 8.86, 16.09], [-6.9, 7.89, 16.1], [-2.13, 12.03, 16.11], [0.62, 7.2, 19.62], [3.17, 6.53, 19.61], [-4.48, 7.21, 19.62], [-1.93, 6.53, 19.61], [-4.48, 12.77, 19.61], [-1.94, 12.1, 19.61], [0.63, 1.66, 19.6], [-7.03, 12.1, 19.61], [-0.94, 7.8, 21.14], [1.62, 5.94, 21.14], [-6.04, 7.8, 21.14], [-3.49, 5.94, 21.14], [-6.03, 13.36, 21.15], [-3.5, 11.51, 21.14], [-0.93, 2.23, 21.15], [1.61, 0.4, 21.14], [-0.62, 6.56, 0.84], [1.93, 4.7, 0.84], [-5.73, 6.56, 0.83], [-3.17, 4.69, 0.83], [-5.73, 12.12, 0.84], [-3.18, 10.26, 0.83], [-0.61, 1.0, 0.85], [-8.28, 10.26, 0.84], [-1.37, 9.35, 2.49], [1.2, 7.47, 2.51], [-6.48, 9.34, 2.52], [-3.92, 7.46, 2.49], [-6.44, 14.9, 2.52], [-3.91, 13.04, 2.52], [-1.34, 3.79, 2.51], [1.19, 1.92, 2.53], [-0.64, 6.58, 4.14], [1.95, 4.69, 4.17], [-5.72, 6.56, 4.15], [-3.18, 4.7, 4.15], [-5.75, 12.12, 4.17], [-3.18, 10.24, 4.14], [-0.6, 0.99, 4.2], [-8.28, 10.26, 4.21], [-1.39, 9.33, 5.83], [1.18, 7.48, 5.78], [-6.47, 9.3, 5.87], [-3.9, 7.47, 5.82], [3.78, 3.75, 5.9], [-3.93, 13.06, 5.89], [-1.4, 3.79, 5.82], [1.25, 1.91, 5.86], [-0.63, 6.52, 7.46], [1.91, 4.76, 7.47], [-5.74, 6.57, 7.41], [-3.2, 4.69, 7.49], [-5.73, 12.07, 7.46], [-3.24, 10.32, 7.39], [-0.68, 1.1, 7.44], [-8.21, 10.13, 7.66], [-1.88, 11.27, 9.72], [0.91, 7.4, 9.23], [-5.78, 10.0, 9.29], [-3.71, 7.27, 9.22], [3.65, 4.11, 9.2], [-5.6, 13.06, 9.73], [-1.27, 3.58, 9.18], [0.91, 2.03, 9.23], [2.09, 8.06, 12.72], [0.72, 7.62, 12.74], [2.82, 5.68, 12.71], [1.44, 5.24, 12.7], [3.56, 3.3, 12.72], [2.17, 2.85, 12.65], [-1.06, 10.97, 12.82], [-2.44, 10.52, 12.84], [-0.34, 8.59, 12.78], [-1.71, 8.14, 12.79], [0.39, 6.21, 12.72], [-0.98, 5.76, 12.73], [1.11, 3.83, 12.68], [-0.26, 3.38, 12.7], [1.85, 1.43, 12.7], [0.47, 1.0, 12.71], [-4.22, 13.88, 12.82], [-5.59, 13.43, 12.82], [-3.49, 11.5, 12.85], [-4.86, 11.05, 12.85], [-2.76, 9.11, 12.82], [-4.14, 8.67, 12.83], [-2.04, 6.73, 12.76], [-3.41, 6.29, 12.78], [-1.31, 4.35, 12.72], [-2.68, 3.91, 12.73], [-0.58, 1.97, 12.7], [-1.95, 1.53, 12.7], [0.15, -0.41, 12.74], [3.88, 4.71, 12.73], [-5.92, 12.02, 12.84], [-7.29, 11.58, 12.78], [-5.19, 9.64, 12.84], [-6.56, 9.2, 12.83], [-4.46, 7.26, 12.82], [-5.84, 6.82, 12.83], [-3.74, 4.88, 12.76], [-0.01, 9.99, 12.79], [-7.62, 10.17, 12.79], [-8.99, 9.73, 12.77], [-6.89, 7.79, 12.84], [-3.16, 12.9, 12.84], [-1.07, 8.96, 9.38], [-1.82, 4.42, 21.15], [0.73, 3.76, 21.15], [-1.83, 9.98, 21.15], [-4.38, 3.76, 21.15], [-6.93, 9.98, 21.15], [-4.38, 9.32, 21.15], [3.28, 4.42, 21.16], [-9.47, 9.33, 21.15], [0.25, 8.75, 0.86], [-2.3, 2.5, 0.88], [-4.86, 8.76, 0.87], [-2.31, 8.06, 0.85], [-4.86, 14.31, 0.87], [-7.42, 8.07, 0.86], [0.25, 3.2, 0.88], [-7.4, 13.62, 0.88], [-2.22, 5.97, 2.49], [0.34, 5.29, 2.52], [-2.23, 11.53, 2.5], [-4.77, 5.28, 2.49], [-7.33, 11.52, 2.51], [-4.78, 10.85, 2.51], [2.89, 5.97, 2.52], [-9.86, 10.85, 2.52], [0.23, 8.76, 4.14], [-2.3, 2.51, 4.14], [-4.88, 8.74, 4.14], [-2.33, 8.06, 4.14], [-4.86, 14.31, 4.18], [-7.42, 8.06, 4.18], [0.25, 3.18, 4.2], [-7.4, 13.63, 4.17], [-2.23, 5.98, 5.81], [0.32, 5.3, 5.76], [-2.24, 11.52, 5.78], [-4.78, 5.26, 5.79], [-7.33, 11.49, 5.89], [-4.81, 10.83, 5.76], [2.87, 5.99, 5.8], [-9.85, 10.84, 5.9], [0.21, 8.74, 7.42], [-2.4, 2.56, 7.46], [-4.86, 8.73, 7.43], [-2.29, 8.09, 7.54], [-4.89, 14.24, 7.66], [-7.45, 8.01, 7.43], [0.24, 3.23, 7.36], [2.79, 2.6, 7.58], [-2.09, 5.78, 9.04], [0.35, 5.21, 9.01], [-5.85, 7.69, 9.45], [-4.83, 5.3, 9.01], [-7.34, 11.65, 9.05], [-3.44, 9.48, 9.45], [2.84, 6.19, 9.04], [0.33, -0.14, 8.93], [-7.59, 13.73, 10.52], [-3.86, 11.92, 8.94]]}, "notes_on_the_results": {"doubts": ["For the Ni interstitial, at the interface: its route along [100] passes a form with an atom on another element's site, and such routes weren't sought systematically.", "For the Ni interstitial, at the interface: its route along [00-1] passes a form with an atom on another element's site, and such routes weren't sought systematically.", "For the Ni interstitial, at the interface: in RPBE+D4, the program warns that its dispersion energy at its lowest form may not compare with other structures'.", "For the Ni interstitial, at the interface: in RPBE+D4, the program warns that its dispersion energy at its highest point along [100] may not compare with other structures'.", "For the Ni interstitial, at the interface: in RPBE+D4, the program warns that its dispersion energy at its highest point along [00-1] may not compare with other structures'.", "For the Ni interstitial, in the perfect crystal: its route in any direction passes a form with an atom on another element's site, and such routes weren't sought systematically."]}, "run_times": ["r²SCAN+rVV10 stresses of the perfect crystal, for its lattice, in the DFT code (8 atoms): 113 s on 16 vCPUs (AMD EPYC).", "search for forms and paths on the learned potential PET-MAD (215 atoms): 13,260 s on 16 vCPUs (Intel Xeon).", "r²SCAN+rVV10 relaxations of forms, paths and saddles in the DFT code, 80 runs (97 to 215 atoms): 98 to 8,799 s each on 8 vCPUs (AMD EPYC, AMD EPYC 9755, Intel Xeon).", "search for forms and paths on the learned potential PET-MAD, 21 runs (97 to 215 atoms): 4 to 4,341 s each on 8 vCPUs (AMD EPYC, Intel Xeon).", "r²SCAN+rVV10 single point, with a search for lower electronic states, in the DFT code, 22 runs (214 to 215 atoms): 39 to 66 s each on one H100.", "rev-vdW-DF2 stresses of the perfect crystal, for its lattice, in the DFT code (8 atoms): 86 s on 16 vCPUs (AMD EPYC).", "rev-vdW-DF2 single point, with a search for lower electronic states, in the DFT code, 7 runs (215 atoms): 22 to 29 s each on one H100.", "RPBE+D4 stresses of the perfect crystal, for its lattice, in the DFT code (8 atoms): 76 s on 16 vCPUs (AMD EPYC).", "RPBE+D4 single point, with a search for lower electronic states, in the DFT code, 7 runs (215 atoms): 21 to 26 s each on one H100.", "rev-vdW-DF2 single point, with a search for lower electronic states, in the DFT code (214 atoms): 29 s on one H200.", "RPBE+D4 single point, with a search for lower electronic states, in the DFT code (214 atoms): 21 s on one H200.", "r²SCAN+rVV10 single point, with a search for lower electronic states, in the DFT code, 8 runs (96 to 97 atoms): 505 to 1,593 s each on 8 vCPUs (AMD EPYC, Intel Xeon).", "rev-vdW-DF2 single point, with a search for lower electronic states, in the DFT code, 3 runs (96 to 97 atoms): 319 to 531 s each on 8 vCPUs (AMD EPYC, Intel Xeon).", "RPBE+D4 single point, with a search for lower electronic states, in the DFT code, 3 runs (96 to 97 atoms): 301 to 557 s each on 8 vCPUs (AMD EPYC, Intel Xeon)."]}